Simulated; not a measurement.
{"formula": "Zn(AsF6)2", "space_group": "P-1", "property": "effective masses", "method": {"name": "r²SCAN+rVV10 without spin–orbit coupling or phonons, as the bare bands' conductivity masses, averaged over each edge's carriers at 300 K", "program": "The DFT code and BoltzTraP2 26.3.1", "known_error": "We have no test on bands as narrow as its holes', whose masses depend strongly on the functional, and whose real carriers often hop as small polarons, while in our tests the electrons' masses of 12 semiconductors were 8% off HSE06's."}, "notes": ["A carrier's mass is the harmonic mean over directions.", "The distance to the next band is the least at one k-point, among the states within 0.1 eV of the edge.", "Coordinates of k are in the reciprocal axes of the conventional cell.", "The remaining notes are on the crystal's structure and ground state.", "The gap of a halide in r²SCAN+rVV10 is typically 25 to 35% too narrow, by our tests."], "caution": "Some of these results are doubtful; see the notes after them.", "structure": {"cell": {"a": 4.804, "b": 5.192, "c": 8.325, "alpha": 74.56, "beta": 89.83, "gamma": 62.46}, "sites": [["Zn", "1a", 0, 0, 0], ["As", "2i", 0.2598, 0.5072, 0.7388], ["F", "2i", 0.0206, 0.2723, 0.4304], ["F", "2i", 0.0051, 0.7221, 0.8674], ["F", "2i", 0.0758, 0.2701, 0.7987], ["F", "2i", 0.437, 0.7295, 0.7132], ["F", "2i", 0.4753, 0.7338, 0.0648], ["F", "2i", 0.4846, 0.736, 0.3586]], "relaxed_in": "r²SCAN+rVV10", "starting_structure": "a guess, made by putting other elements into another crystal's structure, and relaxing or resizing it with learned potentials"}, "values": {"electron_mass_mₑ": 0.77, "electron_masses_by_direction_mₑ": {"at 13° from the normal to the ac plane": 0.64, "at 2° from a": 0.74, "at 4° from the normal to the ab plane": 0.99}, "electron_mass_within_layers_mₑ": 0.69, "electron_density_of_states_mass_mₑ": 0.76, "effective_density_of_conduction_states_at_300_K_per_cm3": 1.7e+19, "conduction_bottom_at": "Γ", "distance_to_the_next_conduction_band_eV": 1.3, "hole_mass_mₑ": 8.5, "hole_masses_by_direction_mₑ": {"at 15° from [11−1]": 5.3, "at 11° from [011]": 9.5, "at 20° from the normal to the bc plane": 17}, "hole_mass_within_layers_mₑ": 8.9, "hole_density_of_states_mass_mₑ": 14, "effective_density_of_valence_states_at_300_K_per_cm3": 1.3e+21, "valence_top_at": "zone-boundary point k = (0.5, 0, −0.5)", "distance_to_the_next_valence_band_eV": 0.01}, "ground_state": {"method": "r²SCAN+rVV10", "program": "dft", "energy_above_hull_meV_per_atom": 0, "magnetic_order": "none"}, "notes_on_the_results": {"notes": ["HSE06 puts the valence top at zone-boundary point k = (0, 0, 0.5), so the holes' masses may differ from these."]}, "run_times": {"this_property": ["r²SCAN+rVV10 single point with band energies, 5 runs (15 atoms, 60 k-points): from 6 s (bands at 162 k-points) to 16 s (bands at 320 k-points) on 16 vCPUs (AMD EPYC), summing to 54 s.", "BoltzTraP2, band interpolation and Boltzmann transport (15 atoms, 8 bands, 691 irreducible k-points): 16 s on 4 vCPUs (AMD EPYC).", "Together these used 15 vCPU-minutes."]}}